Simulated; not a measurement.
{"subject": "Diffusion of Mo in place of Al, with one Al vacancy, along the Σ5 (210)[001] symmetric tilt boundary of Al3Sc (L12)", "series": ["Vacancies, alone or with a guest, diffusing along the Σ5 (210)[001] symmetric tilt boundary of Al3Sc (L12), in which the moving element changes", "Diffusion of Mo in place of Al, with one Al vacancy, along grain boundaries of Al3Sc (L12), in which the boundary changes"], "method": "Plane-wave PAW r²SCAN, at a cutoff of 450 eV, with no spin–orbit coupling, zero-point energy, tunnelling or entropy. The periodic cell has 168 sites and one defect, 9.1 Å from its images. Its size is fixed, as are the atoms at its second boundary, 13.2 Å away. The perfect crystal's cell has 108 sites, and meshes that are about as dense. A learned potential proposed the defect's forms and the hops between them, some of several atoms at once, within about 4.5 Å of the boundary. An optimiser of ours then relaxed on r²SCAN's forces the forms that might be lowest, and the forms and saddles of the lowest routes, aiming at 0.03 eV/Å, on 3 k-points and with a Gaussian smearing of 0.25 eV. Those runs had no spin. It passed by those of the host's hops that the potential, corrected by the case's DFT results, put about 0.3 eV or more under their route's top. Hops in which atoms pass from site to site in a ring round the cell, or that take an antisite about half its width from the rest of the defect, were left out. Each relaxed hop was traced from end to end, in steps that move no atom by more than about 1 Å, so a short one may have no points but its ends and its top. No frequencies were calculated. Each energy is a single point on 18 k-points, with a search for lower electronic states, extrapolated from a smearing of 0.15 eV. There the program solves a few k-points and interpolates to the rest, and the search's trials take a coarser mesh. The other methods are such single points on r²SCAN's deciding structures, on 18 k-points, scaled to their own volume of Al3Sc: PBEsol (300 eV, lengths × 0.9961) and RPBE (300 eV, lengths × 1.0128). Lengths, charges and moments are r²SCAN's. A route is a chain of hops that carries Mo on without end, at least partly along the named direction, and its migration barrier is its highest point over that defect's lowest form. A guest and its vacancy or extra atom travel together, within about half the cell's width, so routes on which they part are left out. Of the host's atoms only Al was sent from site to site, so forms and routes with antisites weren't sought, though any that turned up count. They could raise or lower the barrier. Each migration barrier counts from the lowest state in its own cell, so where the boundary binds the mover it can have a higher one than the crystal and still carry more.", "known_errors": "In random cases without a gap, a second search, twice as hard and on another potential, changed the easiest direction's value by 0.03 eV on average (2% of the mean value), and by over 0.1 eV in 4 of 32, and the other direction's by 0.02 eV on average (1% of the mean value), and by over 0.1 eV in 3 of 32. In tests, mostly of metals' grain boundaries, a new search in a cell of about twice the area changed the easiest direction's value by 0.15 eV on average (8% of the mean value), and by over 0.1 eV in 7 of 12, and the other direction's by 0.13 eV on average (6% of the mean value), and by over 0.1 eV in 3 of 11. One ordered boundary or interface at 0 K isn't a real one, which is more disordered and has many routes. ", "lab_check": "Too few measurements could be compared to pass or fail our migration barriers in conducting compounds. The mean error of r²SCAN was 1.56 eV for 3 loosely measured activation energies of guests in films of TiN (205% of their size, with all of ours too high). Such measurements disagree widely, and a film may have open gaps between its grains.", "clean_boundary": {"method": "r²SCAN", "crystal": "L12", "sigma": 5, "disorientation_deg": 36.87, "energy_J_m2": 0.9, "excess_volume_A": 0.41, "work_of_separation_J_m2": 2.28, "roomiest_hole_radius_A": 2.34, "roomiest_hole_radius_in_the_bulk_A": 2.04, "repeat_in_coincidence_cells": 1, "found_by": "A search of 1,721 trials on interatomic potentials, ranked by the learned PET-MAD, varied the grains' slide, the boundary's number of atoms and its repeat, at the crystal's composition. r²SCAN relaxed the lowest candidates, and this is the lowest of those that ended soundly, or the simplest that ties with it. Another form lies within 3% of its energy."}, "in_the_perfect_crystal": [{"defect": "Mo in place of Al, with one Al vacancy", "searched": {"PET-MAD": {"starts": 30, "forms": 9, "paths": 18}, "r²SCAN": {"forms": 2, "paths": 1}}, "forms": [{"form": "A", "Mo": {"neighbours_A": {"Al": [2.78, 2.78, 2.8, 2.8, 2.8, 2.8, 2.81, 2.81], "Sc": [2.88, 2.88, 2.94, 2.94]}, "next_atom_beyond_those_A": 4.08, "Voronoi_volume_A3": 16.1, "from_the_nearest_Al_site_A": 0.03, "Bader_charge_e": -1.27}, "emptiest_Al_site_before_it_was_emptied": {"neighbours_A": {"Sc": [2.89, 2.89, 2.89, 2.89], "Al": [2.89, 2.89, 2.89, 2.89, 2.89, 2.89, 2.89, 2.89]}, "next_atom_beyond_those_A": 4.09, "Voronoi_volume_A3": 17.1}, "nearest_atom_to_that_site_now_A": 2.86, "Mo_to_that_A": 4.06, "over_the_lowest_form_eV": {"r²SCAN": 0.0}}, {"form": "B", "Mo": {"neighbours_A": {"Al": [2.77, 2.77, 2.79, 2.8, 2.8, 2.8, 2.81], "Sc": [2.9, 2.9, 2.9, 2.9]}, "next_atom_beyond_those_A": 4.06, "Voronoi_volume_A3": 17.3, "from_the_nearest_Al_site_A": 0.02, "Bader_charge_e": -1.2}, "emptiest_Al_site_before_it_was_emptied": {"neighbours_A": {"Sc": [2.89, 2.89, 2.89, 2.89], "Al": [2.89, 2.89, 2.89, 2.89, 2.89, 2.89, 2.89, 2.89]}, "next_atom_beyond_those_A": 4.09, "Voronoi_volume_A3": 17.1}, "nearest_atom_to_that_site_now_A": 2.8, "Mo_to_that_A": 2.89, "over_the_lowest_form_eV": {"r²SCAN": 0.7}}], "main_hops": [{"hop": 1, "between_forms": ["B", "B"], "atoms_that_move_A": [["Mo", 2.89]], "Mo_at_the_top": {"neighbours_A": {"Al": [2.52, 2.52, 2.84, 2.84], "Sc": [2.76, 2.77]}, "next_atom_beyond_those_A": 3.33, "Voronoi_volume_A3": 20.9, "Bader_charge_e": -1.46}, "top_over_its_two_ends_eV": {"r²SCAN": [1.34, 1.34]}, "top_over_the_lowest_form_eV": {"r²SCAN": 2.04}}], "lowest_route_in_any_direction": {"hops_in_a_repeat": 6, "repeat_A": 4.09, "highest_hop": 1, "migration_barrier_eV": {"r²SCAN": 2.04, "PBEsol": 1.96, "RPBE": 1.91}}}], "at_the_boundary": [{"defect": "Mo in place of Al, with one Al vacancy", "searched": {"PET-MAD": {"starts": 131, "forms": 117, "paths": 331}, "r²SCAN": {"forms": 22, "paths": 13, "further_tops_looked_at": 8}}, "forms": [{"form": "A", "Mo": {"height_A": 1.97, "neighbours_A": {"Al": [2.65, 2.66, 2.67, 2.75, 2.75, 2.75, 2.84, 2.84], "Sc": [2.94, 2.94, 3.19, 3.25]}, "next_atom_beyond_those_A": 4.05, "Voronoi_volume_A3": 16.1, "from_the_nearest_Al_site_A": 0.05}, "emptiest_Al_site_before_it_was_emptied": {"height_A": 1.26, "neighbours_A": {"Al": [2.56, 2.69, 2.75, 2.77, 2.77, 3.07], "Sc": [2.85, 2.85, 2.96, 2.96]}, "next_atom_beyond_those_A": 3.89, "Voronoi_volume_A3": 17.1}, "nearest_atom_to_that_site_now_A": 2.44, "Mo_to_that_A": 4.74, "over_the_lowest_form_eV": {"r²SCAN": 0.0}}, {"form": "B", "Mo": {"height_A": 0.16, "neighbours_A": {"Al": [2.49, 2.53, 2.61, 2.69, 2.71, 2.73], "Sc": [2.98, 3.01]}, "next_atom_beyond_those_A": 3.38, "Voronoi_volume_A3": 17.5, "from_the_nearest_Al_site_A": 0.2}, "emptiest_Al_site_before_it_was_emptied": {"height_A": 1.26, "neighbours_A": {"Al": [2.56, 2.69, 2.75, 2.77, 2.77, 3.07], "Sc": [2.85, 2.85, 2.96, 2.96]}, "next_atom_beyond_those_A": 3.89, "Voronoi_volume_A3": 17.1}, "nearest_atom_to_that_site_now_A": 2.32, "Mo_to_that_A": 4.68, "over_the_lowest_form_eV": {"r²SCAN": 0.04}}, {"form": "C", "Mo": {"height_A": 2.02, "neighbours_A": {"Al": [2.65, 2.65, 2.67, 2.68, 2.74, 2.76, 2.83, 2.84], "Sc": [2.92, 2.97, 3.18, 3.25]}, "next_atom_beyond_those_A": 4.02, "Voronoi_volume_A3": 15.9, "from_the_nearest_Al_site_A": 0.09}, "emptiest_Al_site_before_it_was_emptied": {"height_A": 2.25, "neighbours_A": {"Al": [2.6, 2.72, 2.72, 2.74, 2.75, 3.07], "Sc": [2.88, 2.88, 2.92, 2.92]}, "next_atom_beyond_those_A": 3.82, "Voronoi_volume_A3": 17.2}, "nearest_atom_to_that_site_now_A": 2.38, "Mo_to_that_A": 4.93, "over_the_lowest_form_eV": {"r²SCAN": 0.06}}, {"form": "D", "Mo": {"height_A": 0.13, "neighbours_A": {"Al": [2.55, 2.68, 2.71, 2.71, 2.72], "Sc": [2.91, 2.92]}, "next_atom_beyond_those_A": 3.52, "Voronoi_volume_A3": 20.7, "from_the_nearest_Al_site_A": 0.34, "moment_muB": 0.54}, "emptiest_Al_site_before_it_was_emptied": {"height_A": 1.26, "neighbours_A": {"Al": [2.56, 2.69, 2.75, 2.77, 2.77, 3.07], "Sc": [2.85, 2.85, 2.96, 2.96]}, "next_atom_beyond_those_A": 3.89, "Voronoi_volume_A3": 17.1}, "nearest_atom_to_that_site_now_A": 2.24, "Mo_to_that_A": 2.24, "over_the_lowest_form_eV": {"r²SCAN": 1.09}}, {"form": "E", "Mo": {"height_A": 1.21, "neighbours_A": {"Al": [2.62, 2.72, 2.76, 2.76, 2.79, 2.81], "Sc": [2.83, 2.83, 2.86, 2.86]}, "next_atom_beyond_those_A": 3.81, "Voronoi_volume_A3": 16.7, "from_the_nearest_Al_site_A": 0.09}, "emptiest_Al_site_before_it_was_emptied": {"height_A": 1.26, "neighbours_A": {"Al": [2.56, 2.69, 2.75, 2.77, 2.77, 3.07], "Sc": [2.85, 2.85, 2.96, 2.96]}, "next_atom_beyond_those_A": 3.89, "Voronoi_volume_A3": 17.1}, "nearest_atom_to_that_site_now_A": 2.5, "Mo_to_that_A": 5.13, "over_the_lowest_form_eV": {"r²SCAN": 1.23}}, {"form": "F", "Mo": {"height_A": 0.28, "neighbours_A": {"Al": [2.5, 2.71, 2.72, 2.82, 2.83, 2.86, 2.87], "Sc": [2.76, 2.78, 2.89]}, "next_atom_beyond_those_A": 3.86, "Voronoi_volume_A3": 16.7, "from_the_nearest_Al_site_A": 2.1}, "emptiest_Al_site_before_it_was_emptied": {"height_A": 0.22, "neighbours_A": {"Al": [2.56, 2.6, 2.69, 2.76, 2.76, 2.86], "Sc": [3.07, 3.07, 3.31, 3.31]}, "next_atom_beyond_those_A": 3.94, "Voronoi_volume_A3": 18.8}, "nearest_atom_to_that_site_now_A": 1.93, "Mo_to_that_A": 2.1, "over_the_lowest_form_eV": {"r²SCAN": 1.23}}, {"form": "G", "Mo": {"height_A": 0.94, "neighbours_A": {"Al": [2.73, 2.75, 2.83, 2.83, 2.87], "Sc": [2.83, 2.83, 2.9, 2.9]}, "next_atom_beyond_those_A": 3.55, "Voronoi_volume_A3": 19.4, "from_the_nearest_Al_site_A": 0.36}, "emptiest_Al_site_before_it_was_emptied": {"height_A": 0.22, "neighbours_A": {"Al": [2.56, 2.6, 2.69, 2.76, 2.76, 2.86], "Sc": [3.07, 3.07, 3.31, 3.31]}, "next_atom_beyond_those_A": 3.94, "Voronoi_volume_A3": 18.8}, "nearest_atom_to_that_site_now_A": 2.15, "Mo_to_that_A": 2.24, "over_the_lowest_form_eV": {"r²SCAN": 1.57}}], "main_hops": [{"hop": 1, "between_forms": ["F", "B"], "atoms_that_move_A": [["Mo", 2.04], ["Al", 1.98]], "Mo_at_the_top": {"height_A": 0.26, "neighbours_A": {"Al": [2.48, 2.65, 2.66, 2.78, 2.78, 2.88, 2.88], "Sc": [2.79, 2.83, 2.89]}, "next_atom_beyond_those_A": 3.75, "Voronoi_volume_A3": 16.3}, "top_over_its_two_ends_eV": {"r²SCAN": [0.26, 1.45]}, "top_over_the_lowest_form_eV": {"r²SCAN": 1.5}}, {"hop": 2, "between_forms": ["one that isn't listed", "one that isn't listed"], "atoms_that_move_A": [["Al", 2.59]], "Al_at_the_top": {"height_A": 2.48, "neighbours_A": {"Al": [2.59, 2.59, 3.01, 3.16, 3.23, 3.25], "Sc": [2.81, 2.81]}, "next_atom_beyond_those_A": 3.59, "Voronoi_volume_A3": 21.4}, "top_over_the_lowest_form_eV": {"r²SCAN": 1.86}}, {"hop": 3, "between_forms": ["D", "E"], "atoms_that_move_A": [["Al", 2.19], ["Mo", 2.15]], "Mo_at_the_top": {"height_A": 0.26, "neighbours_A": {"Sc": [2.71, 2.71], "Al": [2.72, 2.84]}, "next_atom_beyond_those_A": 3.18, "Voronoi_volume_A3": 21.5}, "top_over_its_two_ends_eV": {"r²SCAN": [0.81, 0.68]}, "top_over_the_lowest_form_eV": {"r²SCAN": 1.9}}, {"hop": 4, "between_forms": ["G", "E"], "atoms_that_move_A": [["Al", 2.22]], "Al_at_the_top": {"height_A": 0.63, "neighbours_A": {"Al": [2.58, 2.58, 2.7, 2.97, 3.14], "Sc": [2.89, 2.89]}, "next_atom_beyond_those_A": 3.35, "Voronoi_volume_A3": 20.6}, "top_over_its_two_ends_eV": {"r²SCAN": [0.36, 0.7]}, "top_over_the_lowest_form_eV": {"r²SCAN": 1.93}}], "lowest_route_along_[001]": {"hops_in_a_repeat": 8, "repeat_A": {"[001]": 4.09, "[1-20]": 0.0}, "highest_hop": 1, "migration_barrier_eV": {"r²SCAN": 1.5, "PBEsol": 1.12, "RPBE": 1.23}}, "lowest_route_along_[1-20]": {"hops_in_a_repeat": 24, "repeat_A": {"[001]": 0.0, "[1-20]": 9.14}, "highest_hop": 4, "migration_barrier_eV": {"r²SCAN": 1.93, "PBEsol": 1.75, "RPBE": 1.77}}}], "result": {"in the perfect crystal": {"migration_barrier_eV": {"r²SCAN": 2.04, "PBEsol": 1.96, "RPBE": 1.91}}, "along [001]": {"migration_barrier_eV": {"r²SCAN": 1.5, "PBEsol": 1.12, "RPBE": 1.23}}, "along [1-20]": {"migration_barrier_eV": {"r²SCAN": 1.93, "PBEsol": 1.75, "RPBE": 1.77}}, "segregation_energy_eV_negative_if_bound": {"r²SCAN": -1.35, "PBEsol": -1.28, "RPBE": -1.17}, "easiest_top_over_the_lowest_state_in_the_perfect_crystal_eV": {"r²SCAN": 0.15, "PBEsol": -0.16, "RPBE": 0.06}, "easiest_direction_less_the_perfect_crystal_eV": {"r²SCAN": -0.54, "PBEsol": -0.84, "RPBE": -0.68}, "agreement": "The methods agree on the sign. In r²SCAN, PBEsol and RPBE the migration barrier is lower along the boundary. They span 0.30 eV, or 36% of the largest.", "with_the_segregation_energy_counted": {"about": "That difference plus the segregation energy is the change in the activation energy of the flux that this defect carries, while it's dilute and in equilibrium with the perfect crystal. A strongly bound one soon fills its sites, and then gains less. Another defect may carry more.", "easiest_direction_less_the_perfect_crystal_eV": {"r²SCAN": -1.89, "PBEsol": -2.12, "RPBE": -1.85}, "agreement": "The methods agree on the sign. In r²SCAN, PBEsol and RPBE that flux has a lower activation energy along the boundary. They span 0.27 eV, or 13% of the largest."}, "log10_rates": {"about": "The common logarithm of (kT/h) exp(−E/kT), per second, with that migration barrier as E. The prefactor is assumed, and entropies and correlation are left out, so it may be off by a few powers of ten. It's for a defect that is already there.", "at_100_C": {"easiest direction": {"r²SCAN": -7.4, "PBEsol": -2.2, "RPBE": -3.7, "spread": 5.2}, "perfect crystal": {"r²SCAN": -14.7, "PBEsol": -13.6, "RPBE": -12.9, "spread": 1.8}}, "at_400_C": {"easiest direction": {"r²SCAN": 1.9, "PBEsol": 4.8, "RPBE": 3.9, "spread": 2.9}, "perfect crystal": {"r²SCAN": -2.1, "PBEsol": -1.5, "RPBE": -1.2, "spread": 0.9}}}}, "structures": {"of": "Mo in place of Al, with one Al vacancy, at the boundary, relaxed in r²SCAN", "cell_A": [[12.2598, 0.0, 0.0], [0.0, 9.1379, 0.0], [0.0, 0.0, 26.415]], "boundary_at_z_A": 13.21, "symbols": "Sc Sc Sc Sc Sc Sc Al Al Al Al Al Al Al Al Al Al Al Al Al Al Al Al Al Al Sc Sc Sc Sc Sc Sc Sc Sc Sc Sc Sc Sc Sc Sc Sc Sc Sc Sc Sc Sc Sc Sc Sc Sc Sc Sc Sc Sc Sc Sc Sc Sc Sc Sc Sc Sc Al Al Al Al Al Al Al Al Al Al Al Al Al Al Al Al Al Al Al Al Al Al Al Al Al Al Al Al Al Al Al Al Al Al Al Al Al Al Al Al Al Al Al Al Al Al Al Al Al Al Al Al Al Al Al Al Al Al Al Al Al Al Al Al Al Al Al Al Al Al Al Al Al Al Al Al Al Al Al Al Al Al Al Al Al Al Al Al Al Al Al Al Al Al Al Al Al Al Al Al Al Al Al Al Al Al Mo", "lowest_form_A": [[0.0, 8.48, 0.87], [0.0, 3.91, 25.54], [4.09, 8.48, 0.87], [4.09, 3.91, 25.54], [8.17, 8.48, 0.87], [8.17, 3.91, 25.54], [2.04, 1.54, 0.22], [2.04, 4.02, 1.26], [0.0, 2.27, 1.93], [0.0, 6.84, 24.49], [2.04, 8.59, 25.15], [2.04, 6.11, 26.2], [6.13, 1.54, 0.22], [6.13, 4.02, 1.26], [4.09, 2.27, 1.93], [4.09, 6.84, 24.49], [6.13, 8.59, 25.15], [6.13, 6.11, 26.2], [10.22, 1.54, 0.22], [10.22, 4.02, 1.26], [8.17, 2.27, 1.93], [8.17, 6.84, 24.49], [10.22, 8.59, 25.15], [10.22, 6.11, 26.2], [0.0, 5.03, 2.98], [0.0, 1.39, 4.76], [0.0, 6.87, 6.63], [0.01, 3.21, 8.43], [0.01, 8.67, 10.28], [0.0, 5.3, 12.36], [-0.01, 0.72, 14.06], [0.02, 4.12, 16.07], [0.0, 7.77, 17.92], [0.0, 2.3, 19.79], [-0.0, 5.96, 21.65], [-0.0, 0.46, 23.43], [4.09, 5.03, 2.99], [4.09, 1.39, 4.77], [4.08, 6.87, 6.63], [4.09, 3.2, 8.49], [4.07, 8.69, 10.31], [4.08, 5.26, 12.35], [4.08, 0.67, 14.07], [4.05, 4.13, 16.08], [4.08, 7.77, 17.93], [4.08, 2.3, 19.79], [4.08, 5.96, 21.65], [4.08, 0.46, 23.43], [8.17, 5.03, 2.99], [8.17, 1.39, 4.77], [8.18, 6.87, 6.63], [8.16, 3.2, 8.49], [8.18, 8.69, 10.32], [8.17, 5.24, 12.35], [8.17, 0.72, 14.07], [8.16, 4.14, 16.14], [8.17, 7.77, 17.93], [8.17, 2.3, 19.79], [8.17, 5.96, 21.65], [8.17, 0.46, 23.43], [2.04, 6.93, 2.26], [2.05, 0.46, 2.87], [0.0, 7.8, 3.84], [2.04, 3.2, 3.89], [2.04, 5.94, 4.83], [2.04, 8.69, 5.66], [0.0, 4.12, 5.71], [2.05, 2.29, 6.63], [0.0, 0.47, 7.51], [2.05, 5.04, 7.59], [2.05, 7.83, 8.42], [1.99, 1.43, 9.43], [0.0, 5.92, 9.39], [1.98, 4.05, 10.45], [2.05, 6.75, 10.95], [1.98, 0.7, 12.01], [1.89, 3.12, 13.07], [2.06, 7.56, 13.39], [0.01, 6.89, 15.08], [2.05, 2.17, 15.46], [2.04, 8.69, 16.05], [-0.01, 1.37, 17.02], [2.04, 5.96, 16.97], [2.04, 3.25, 17.96], [2.04, 0.47, 18.83], [0.0, 5.04, 18.86], [2.04, 6.85, 19.77], [0.0, 8.69, 20.69], [2.04, 4.13, 20.74], [2.04, 1.37, 21.59], [2.04, 7.77, 22.52], [-0.0, 3.23, 22.57], [2.04, 5.03, 23.54], [2.04, 2.36, 24.15], [6.13, 6.92, 2.26], [6.13, 0.46, 2.88], [4.09, 7.8, 3.84], [6.13, 3.21, 3.9], [6.13, 5.94, 4.84], [6.13, 8.7, 5.69], [4.09, 4.12, 5.73], [6.13, 2.3, 6.63], [4.08, 0.47, 7.55], [6.13, 5.03, 7.58], [6.13, 7.8, 8.44], [6.13, 1.38, 9.37], [4.09, 5.92, 9.41], [6.12, 4.11, 10.38], [6.12, 6.78, 10.96], [4.06, 2.34, 11.36], [6.12, 0.64, 11.96], [6.13, 3.08, 13.02], [6.14, 7.66, 13.39], [6.11, 5.2, 14.45], [4.05, 6.88, 15.09], [6.12, 2.22, 15.47], [6.12, 8.68, 16.04], [4.08, 1.37, 17.02], [6.12, 5.95, 17.07], [6.12, 3.23, 17.99], [6.12, 0.46, 18.84], [4.07, 5.04, 18.86], [6.12, 6.86, 19.79], [4.08, 8.69, 20.69], [6.12, 4.12, 20.74], [6.13, 1.36, 21.59], [6.13, 7.77, 22.52], [4.08, 3.23, 22.58], [6.13, 5.03, 23.54], [6.13, 2.36, 24.15], [10.22, 6.92, 2.26], [10.22, 0.46, 2.87], [8.17, 7.8, 3.84], [10.22, 3.2, 3.89], [10.22, 5.94, 4.83], [10.22, 8.69, 5.66], [8.17, 4.12, 5.73], [10.21, 2.29, 6.63], [8.18, 0.47, 7.55], [10.21, 5.04, 7.59], [10.21, 7.83, 8.42], [10.28, 1.42, 9.4], [8.16, 5.92, 9.4], [10.29, 4.05, 10.42], [10.21, 6.75, 10.94], [8.19, 2.34, 11.33], [10.28, 0.7, 11.95], [10.41, 3.08, 13.0], [10.18, 7.68, 13.38], [10.22, 5.21, 14.44], [8.18, 6.91, 15.12], [10.21, 2.22, 15.46], [10.22, 8.68, 16.04], [8.17, 1.37, 17.02], [10.22, 5.95, 17.06], [10.22, 3.23, 17.98], [10.22, 0.46, 18.84], [8.17, 5.04, 18.88], [10.22, 6.86, 19.78], [8.17, 8.69, 20.69], [10.22, 4.12, 20.74], [10.21, 1.36, 21.59], [10.21, 7.77, 22.52], [8.17, 3.23, 22.58], [10.21, 5.03, 23.54], [10.22, 2.36, 24.15], [-0.0, 2.32, 11.24]], "top_of_the_easiest_route_A": [[0.0, 8.48, 0.87], [0.0, 3.91, 25.54], [4.09, 8.48, 0.87], [4.09, 3.91, 25.54], [8.17, 8.48, 0.87], [8.17, 3.91, 25.54], [2.04, 1.54, 0.22], [2.04, 4.02, 1.26], [0.0, 2.27, 1.93], [0.0, 6.84, 24.49], [2.04, 8.59, 25.15], [2.04, 6.11, 26.2], [6.13, 1.54, 0.22], [6.13, 4.02, 1.26], [4.09, 2.27, 1.93], [4.09, 6.84, 24.49], [6.13, 8.59, 25.15], [6.13, 6.11, 26.2], [10.22, 1.54, 0.22], [10.22, 4.02, 1.26], [8.17, 2.27, 1.93], [8.17, 6.84, 24.49], [10.22, 8.59, 25.15], [10.22, 6.11, 26.2], [-0.01, 5.05, 2.98], [-0.01, 1.43, 4.78], [-0.01, 6.93, 6.62], [-0.01, 3.26, 8.5], [0.09, 8.81, 10.42], [-0.15, 5.47, 12.3], [-0.06, 0.5, 14.14], [0.05, 4.03, 16.04], [0.02, 7.71, 17.91], [0.02, 2.25, 19.78], [0.01, 5.92, 21.64], [0.0, 0.43, 23.41], [4.08, 5.06, 2.97], [4.08, 1.43, 4.77], [4.08, 6.91, 6.62], [4.07, 3.28, 8.38], [4.06, 8.75, 10.49], [4.1, 5.49, 12.31], [4.15, 0.27, 14.33], [4.06, 4.04, 16.12], [4.09, 7.7, 17.9], [4.09, 2.24, 19.79], [4.09, 5.92, 21.65], [4.09, 0.43, 23.42], [8.17, 5.05, 2.98], [8.17, 1.43, 4.78], [8.16, 6.93, 6.62], [8.16, 3.26, 8.51], [8.07, 8.79, 10.41], [8.22, 5.39, 12.34], [8.24, 0.51, 14.13], [8.21, 4.05, 16.13], [8.18, 7.7, 17.93], [8.18, 2.25, 19.78], [8.18, 5.92, 21.64], [8.18, 0.43, 23.42], [2.04, 6.95, 2.26], [2.04, 0.49, 2.88], [-0.0, 7.83, 3.85], [2.03, 3.24, 3.9], [2.03, 5.98, 4.83], [2.04, 8.74, 5.69], [-0.01, 4.17, 5.73], [2.02, 2.34, 6.64], [-0.0, 0.53, 7.58], [2.01, 5.11, 7.59], [2.05, 7.9, 8.46], [2.06, 1.48, 9.45], [-0.04, 6.02, 9.37], [1.99, 4.2, 10.41], [2.01, 6.78, 10.9], [0.01, 2.47, 11.44], [2.2, 1.22, 12.43], [2.04, 7.67, 13.27], [1.94, 4.15, 13.65], [0.08, 6.78, 15.07], [2.14, 2.1, 15.2], [2.03, 8.61, 16.07], [0.05, 1.3, 16.99], [2.04, 5.87, 16.98], [2.05, 3.14, 17.93], [2.06, 0.4, 18.85], [0.02, 4.97, 18.85], [2.05, 6.8, 19.76], [0.01, 8.64, 20.67], [2.05, 4.08, 20.73], [2.05, 1.33, 21.58], [2.05, 7.74, 22.52], [0.0, 3.2, 22.57], [2.04, 5.01, 23.54], [2.04, 2.33, 24.15], [6.13, 6.95, 2.26], [6.13, 0.49, 2.88], [4.08, 7.83, 3.84], [6.13, 3.23, 3.9], [6.13, 5.97, 4.83], [6.12, 8.74, 5.69], [4.08, 4.17, 5.7], [6.13, 2.33, 6.64], [4.08, 0.52, 7.58], [6.14, 5.1, 7.58], [6.1, 7.89, 8.45], [6.08, 1.45, 9.42], [4.07, 5.99, 9.37], [6.12, 4.16, 10.44], [6.13, 6.77, 10.88], [4.07, 2.55, 11.02], [6.02, 1.08, 12.29], [6.19, 7.62, 13.29], [6.08, 4.86, 14.31], [4.08, 6.71, 15.11], [6.13, 2.18, 15.23], [6.18, 8.6, 16.09], [4.12, 1.3, 17.04], [6.14, 5.86, 16.99], [6.14, 3.13, 17.94], [6.13, 0.39, 18.86], [4.09, 4.98, 18.86], [6.13, 6.8, 19.77], [4.09, 8.63, 20.68], [6.13, 4.08, 20.73], [6.13, 1.33, 21.58], [6.13, 7.74, 22.52], [4.09, 3.2, 22.57], [6.13, 5.01, 23.54], [6.13, 2.33, 24.15], [10.22, 6.95, 2.26], [10.21, 0.49, 2.88], [8.17, 7.83, 3.84], [10.21, 3.24, 3.91], [10.21, 5.97, 4.83], [10.21, 8.74, 5.69], [8.17, 4.16, 5.73], [10.2, 2.34, 6.66], [8.15, 0.52, 7.58], [10.21, 5.09, 7.57], [10.2, 7.91, 8.44], [10.21, 1.46, 9.43], [8.18, 6.01, 9.37], [10.2, 4.21, 10.36], [10.18, 6.93, 10.92], [8.17, 2.41, 11.37], [10.22, 0.65, 12.01], [10.16, 3.12, 13.05], [10.19, 7.61, 13.4], [10.22, 5.19, 14.48], [8.12, 6.78, 15.1], [10.23, 2.11, 15.48], [10.22, 8.57, 16.05], [8.14, 1.3, 17.0], [10.24, 5.87, 17.07], [10.24, 3.16, 17.98], [10.23, 0.41, 18.81], [8.18, 4.97, 18.87], [10.23, 6.81, 19.78], [8.18, 8.64, 20.68], [10.23, 4.08, 20.73], [10.22, 1.33, 21.58], [10.22, 7.74, 22.52], [8.18, 3.2, 22.57], [10.22, 5.01, 23.54], [10.22, 2.33, 24.15], [4.29, 2.92, 13.46]]}, "run_times": ["search for forms and paths on the learned potential PET-MAD (167 atoms): 3,375 s on 16 vCPUs (AMD EPYC).", "r²SCAN relaxations of forms, paths and saddles in the DFT code, 14 runs (167 atoms): 10 to 72 s each on one H100.", "force constants on the learned potential PET-MAD, from which DFT's optimiser starts, 12 runs (167 atoms): 45 to 252 s each on 8 vCPUs (AMD EPYC, Intel Xeon).", "search for forms and paths on the learned potential PET-MAD, 14 runs (107 to 167 atoms): 2 to 791 s each on 8 vCPUs (AMD EPYC, Intel Xeon).", "r²SCAN single point, with a search for lower electronic states, in the DFT code, 12 runs (167 to 168 atoms): 30 to 66 s each on one H100.", "PBEsol stresses of the perfect crystal, for its lattice, in the DFT code (4 atoms): 5 s on 16 vCPUs (AMD EPYC).", "PBEsol single point, with a search for lower electronic states, in the DFT code, 5 runs (167 atoms): 18 to 22 s each on one H100.", "RPBE stresses of the perfect crystal, for its lattice, in the DFT code (4 atoms): 5 s on 16 vCPUs (AMD EPYC).", "RPBE single point, with a search for lower electronic states, in the DFT code, 5 runs (167 atoms): 19 to 25 s each on one H100.", "PBEsol single point, with a search for lower electronic states, in the DFT code (168 atoms): 15 s on one H200.", "RPBE single point, with a search for lower electronic states, in the DFT code (168 atoms): 15 s on one H200.", "r²SCAN relaxations of forms, paths and saddles in the DFT code, 3 runs (107 atoms): 210 to 456 s each on 8 vCPUs (AMD EPYC 9755).", "r²SCAN single point, with a search for lower electronic states, in the DFT code, 4 runs (107 to 108 atoms): 334 to 835 s each on 8 vCPUs (AMD EPYC 9755, Intel Xeon).", "PBEsol single point, with a search for lower electronic states, in the DFT code, 3 runs (107 to 108 atoms): 85 to 218 s each on 8 vCPUs (AMD EPYC, AMD EPYC 9755, Intel Xeon).", "RPBE single point, with a search for lower electronic states, in the DFT code, 3 runs (107 to 108 atoms): 95 to 168 s each on 8 vCPUs (AMD EPYC, AMD EPYC 9755)."]}